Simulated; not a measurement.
{"subject": "Diffusion of W's own atoms along the Σ17 (530)[001] symmetric tilt boundary of W (bcc)", "series": ["Solutes and the host's own atoms diffusing along the Σ17 (530)[001] symmetric tilt boundary of W (bcc), in which the moving element changes", "Diffusion of the host's own atoms along grain boundaries of W (bcc), in which the boundary changes", "Diffusion of the host's own atoms along the Σ17 (530)[001] symmetric tilt boundary of metals, in which the host changes"], "method": "Plane-wave PAW r²SCAN, at a cutoff of 330 eV, with no spin–orbit coupling, zero-point energy, tunnelling or entropy. The periodic cell has 144 sites and one defect, 9.5 Å from its images. Its size is fixed, as are the atoms at its second boundary, 13.3 Å away. The perfect crystal's cell has 128 sites, and meshes that are about as dense. A learned potential proposed the defect's forms and the hops between them, some of several atoms at once, within about 4.5 Å of the boundary. An optimiser of ours then relaxed on r²SCAN's forces the forms that might be lowest, and the forms and saddles of the lowest routes, aiming at 0.03 eV/Å, on 4 k-points and with a Gaussian smearing of 0.25 eV. Those runs had no spin. Hops in which atoms pass from site to site in a ring round the cell were left out. Each relaxed hop was traced from end to end, in steps that move no atom by more than about 1 Å, so a short one may have no points but its ends and its top. No frequencies were calculated. Each energy is a single point on 25 k-points, with a search for lower electronic states, extrapolated from a smearing of 0.15 eV. There the program solves a few k-points and interpolates to the rest, and the search's trials take a coarser mesh. The other methods are such single points on r²SCAN's deciding structures, on 25 k-points, scaled to their own volume of W: PBEsol (330 eV, lengths × 0.9952) and RPBE (330 eV, lengths × 1.0091). Lengths, charges and moments are r²SCAN's. A route is a chain of hops that carries the defect on without end, at least partly along the named direction, and its migration barrier is its highest point over that defect's lowest form. An activation energy adds the cost of forming that defect, with the host's atoms taken from or given to the perfect crystal.", "known_errors": "In random cases without a gap, a second search, twice as hard and on another potential, changed the easiest direction's value by 0.03 eV on average (2% of the mean value), and by over 0.1 eV in 4 of 32, and the other direction's by 0.02 eV on average (1% of the mean value), and by over 0.1 eV in 3 of 32. In tests, mostly of metals' grain boundaries, a new search in a cell of about twice the area changed the easiest direction's value by 0.15 eV on average (8% of the mean value), and by over 0.1 eV in 7 of 12, and the other direction's by 0.13 eV on average (6% of the mean value), and by over 0.1 eV in 3 of 11. One ordered boundary or interface at 0 K isn't a real one, which is more disordered and has many routes.", "lab_check": "This sort missed its lab check, of activation energies in metals. Differences between guests in one metal were off by 0.41 eV, or 148% of their measured size. Differences between metals' self-diffusion were off by 0.50 eV, or 54% of their measured size. Most guests' measurements are of the triple product, which includes segregation, and were compared with the route's top over the guest in the perfect crystal. The median of three of our higher-energy boundaries stood for a polycrystal. Each was taken in its easiest direction, though a real polycrystal needs the harder ones too.", "clean_boundary": {"method": "r²SCAN", "crystal": "bcc", "sigma": 17, "disorientation_deg": 28.07, "energy_J_m2": 2.791, "excess_volume_A": 0.29, "work_of_separation_J_m2": 5.08, "roomiest_hole_radius_A": 2.07, "roomiest_hole_radius_in_the_bulk_A": 1.77, "repeat_in_coincidence_cells": 1, "found_by": "A search of 1,990 trials on interatomic potentials, ranked by the learned PET-MAD, varied the grains' slide, the boundary's number of atoms and its repeat, at the crystal's composition. r²SCAN relaxed the lowest candidates, and this is the lowest of those that ended soundly, or the simplest that ties with it. Another form lies within 3% of its energy."}, "in_the_perfect_crystal": [{"defect": "the W vacancy", "searched": {"PET-MAD": {"starts": 5, "forms": 1, "paths": 2}, "r²SCAN": {"forms": 1, "paths": 1}}, "forms": [{"form": "A", "emptiest_W_site_before_it_was_emptied": {"neighbours_A": {"W": [2.74, 2.74, 2.74, 2.74, 2.74, 2.74, 2.74, 2.74, 3.17, 3.17, 3.17, 3.17, 3.17, 3.17]}, "next_atom_beyond_those_A": 4.48, "Voronoi_volume_A3": 15.9}, "nearest_atom_to_that_site_now_A": 2.72, "over_the_lowest_form_eV": {"r²SCAN": 0.0}}], "formation_energy_eV": {"r²SCAN": 3.56, "PBEsol": 3.39, "RPBE": 3.18}, "main_hops": [{"hop": 1, "between_forms": ["A", "A"], "atoms_that_move_A": [["W", 2.7]], "W_at_the_top": {"neighbours_A": {"W": [2.67, 2.67, 2.67, 2.68, 2.68, 2.68]}, "next_atom_beyond_those_A": 3.37, "Voronoi_volume_A3": 19.6, "Bader_charge_e": 0.11}, "top_over_its_two_ends_eV": {"r²SCAN": [1.92, 1.92]}, "top_over_the_lowest_form_eV": {"r²SCAN": 1.92}}], "lowest_route_in_any_direction": {"hops_in_a_repeat": 1, "repeat_A": 2.74, "highest_hop": 1, "migration_barrier_eV": {"r²SCAN": 1.92, "PBEsol": 1.76, "RPBE": 1.69}}}, {"defect": "the W interstitial", "searched": {"PET-MAD": {"starts": 35, "forms": 3, "paths": 283}, "r²SCAN": {"forms": 3, "paths": 4, "further_tops_looked_at": 34}}, "forms": [{"form": "A", "W_atom_farthest_off_a_site": {"neighbours_A": {"W": [2.24, 2.29, 2.51, 2.64, 2.64, 2.77, 2.77]}, "next_atom_beyond_those_A": 3.02, "Voronoi_volume_A3": 14.1, "from_the_nearest_W_site_A": 1.12, "Bader_charge_e": -0.31}, "host_atoms_well_off_their_sites": 2, "over_the_lowest_form_eV": {"r²SCAN": 0.0}}, {"form": "B", "W_atom_farthest_off_a_site": {"neighbours_A": {"W": [2.23, 2.29, 2.51, 2.63, 2.64, 2.77, 2.78]}, "next_atom_beyond_those_A": 3.04, "Voronoi_volume_A3": 14.1, "from_the_nearest_W_site_A": 1.12, "Bader_charge_e": -0.31}, "host_atoms_well_off_their_sites": 2, "over_the_lowest_form_eV": {"r²SCAN": 0.0}}, {"form": "C", "W_atom_farthest_off_a_site": {"neighbours_A": {"W": [2.23, 2.29, 2.51, 2.63, 2.65, 2.76, 2.78]}, "next_atom_beyond_those_A": 3.02, "Voronoi_volume_A3": 14.1, "from_the_nearest_W_site_A": 1.12, "Bader_charge_e": -0.31}, "host_atoms_well_off_their_sites": 2, "over_the_lowest_form_eV": {"r²SCAN": 0.0}}], "formation_energy_eV": {"r²SCAN": 11.02, "PBEsol": 10.66, "RPBE": 10.24}, "main_hops": [{"hop": 1, "between_forms": ["C", "C"], "atoms_that_move_A": [["W", 1.17], ["W", 1.17], ["W", 0.89], ["W", 0.89]], "W_at_the_top": {"neighbours_A": {"W": [2.27, 2.27, 2.57, 2.57, 2.7, 2.7, 2.83, 2.84]}, "next_atom_beyond_those_A": 3.3, "Voronoi_volume_A3": 14.1, "Bader_charge_e": -0.35}, "top_over_its_two_ends_eV": {"r²SCAN": [0.07, 0.07]}, "top_over_the_lowest_form_eV": {"r²SCAN": 0.07}}], "lowest_route_in_any_direction": {"hops_in_a_repeat": 2, "repeat_A": 10.98, "highest_hop": 1, "migration_barrier_eV": {"r²SCAN": 0.07, "PBEsol": 0.03, "RPBE": 0.05}}}], "at_the_boundary": [{"defect": "the W vacancy", "searched": {"PET-MAD": {"starts": 40, "forms": 11, "paths": 92}, "r²SCAN": {"forms": 7, "paths": 2, "further_tops_looked_at": 4}}, "forms": [{"form": "A", "emptiest_W_site_before_it_was_emptied": {"height_A": 0.55, "neighbours_A": {"W": [2.49, 2.55, 2.72, 2.77, 2.8, 2.82, 2.91, 2.97, 3.12, 3.17, 3.17, 3.26]}, "next_atom_beyond_those_A": 3.64, "Voronoi_volume_A3": 16.5}, "nearest_atom_to_that_site_now_A": 2.11, "over_the_lowest_form_eV": {"r²SCAN": 0.0}}, {"form": "B", "emptiest_W_site_before_it_was_emptied": {"height_A": 1.62, "neighbours_A": {"W": [2.49, 2.6, 2.68, 2.7, 2.75, 2.75, 2.91, 3.08, 3.09, 3.12, 3.17, 3.17]}, "next_atom_beyond_those_A": 3.37, "Voronoi_volume_A3": 15.9}, "nearest_atom_to_that_site_now_A": 1.98, "over_the_lowest_form_eV": {"r²SCAN": 0.16}}, {"form": "C", "emptiest_W_site_before_it_was_emptied": {"height_A": 2.65, "neighbours_A": {"W": [2.55, 2.66, 2.67, 2.74, 2.74, 2.76, 2.8, 2.86, 3.12, 3.12, 3.17, 3.17, 3.27]}, "next_atom_beyond_those_A": 3.98, "Voronoi_volume_A3": 15.8}, "nearest_atom_to_that_site_now_A": 1.9, "over_the_lowest_form_eV": {"r²SCAN": 0.7}}, {"form": "D", "emptiest_W_site_before_it_was_emptied": {"height_A": 3.7, "neighbours_A": {"W": [2.6, 2.69, 2.72, 2.75, 2.75, 2.76, 2.77, 2.78, 3.14, 3.15, 3.17, 3.17, 3.24, 3.41]}, "next_atom_beyond_those_A": 4.33, "Voronoi_volume_A3": 15.8}, "nearest_atom_to_that_site_now_A": 1.67, "host_atoms_well_off_their_sites": 1, "over_the_lowest_form_eV": {"r²SCAN": 1.3}}, {"form": "E", "emptiest_W_site_before_it_was_emptied": {"height_A": 0.75, "neighbours_A": {"W": [2.7, 2.72, 2.77, 2.77, 2.82, 2.94, 2.98, 3.12, 3.17, 3.17, 3.27, 3.37]}, "next_atom_beyond_those_A": 3.4, "Voronoi_volume_A3": 18.0}, "nearest_atom_to_that_site_now_A": 2.56, "over_the_lowest_form_eV": {"r²SCAN": 1.58}}, {"form": "F", "emptiest_W_site_before_it_was_emptied": {"height_A": 0.55, "neighbours_A": {"W": [2.49, 2.55, 2.72, 2.77, 2.8, 2.82, 2.91, 2.97, 3.12, 3.17, 3.17, 3.26]}, "next_atom_beyond_those_A": 3.64, "Voronoi_volume_A3": 16.5}, "nearest_atom_to_that_site_now_A": 1.45, "host_atoms_well_off_their_sites": 1, "over_the_lowest_form_eV": {"r²SCAN": 1.6}}], "formation_energy_eV": {"r²SCAN": 1.49, "PBEsol": 1.53, "RPBE": 1.39}, "main_hops": [{"hop": 1, "between_forms": ["A", "B"], "atoms_that_move_A": [["W", 1.6]], "W_at_the_top": {"height_A": 0.51, "neighbours_A": {"W": [2.73, 2.74, 2.85, 2.86, 2.9, 2.91, 3.19, 3.22, 3.3, 3.38]}, "next_atom_beyond_those_A": 3.45, "Voronoi_volume_A3": 20.2, "Bader_charge_e": 0.16}, "top_over_its_two_ends_eV": {"r²SCAN": [0.72, 0.56]}, "top_over_the_lowest_form_eV": {"r²SCAN": 0.72}}, {"hop": 2, "between_forms": ["B", "A"], "atoms_that_move_A": [["W", 2.51], ["W", 2.45]], "W_at_the_top": {"height_A": 1.19, "neighbours_A": {"W": [2.57, 2.58, 2.62, 2.67, 2.8, 2.96, 3.06, 3.13]}, "next_atom_beyond_those_A": 3.26, "Voronoi_volume_A3": 18.3, "Bader_charge_e": 0.05}, "top_over_its_two_ends_eV": {"r²SCAN": [1.28, 1.45]}, "top_over_the_lowest_form_eV": {"r²SCAN": 1.45}}], "lowest_route_along_[001]": {"hops_in_a_repeat": 4, "repeat_A": {"[001]": 7.92, "[3-50]": 9.24}, "highest_hop": 2, "migration_barrier_eV": {"r²SCAN": 1.45, "PBEsol": 1.32, "RPBE": 1.23}}, "lowest_route_along_[3-50]": {"hops_in_a_repeat": 4, "repeat_A": {"[001]": 7.92, "[3-50]": 9.24}, "highest_hop": 2, "migration_barrier_eV": {"r²SCAN": 1.45, "PBEsol": 1.32, "RPBE": 1.23}}}, {"defect": "the W interstitial", "searched": {"PET-MAD": {"starts": 141, "forms": 10, "paths": 140}, "r²SCAN": {"forms": 5, "paths": 3, "further_tops_looked_at": 1}}, "forms": [{"form": "A", "W_atom_farthest_off_a_site": {"height_A": 0.29, "neighbours_A": {"W": [2.36, 2.42, 2.63, 2.68, 2.7, 2.75, 2.83, 2.85, 3.0, 3.0]}, "next_atom_beyond_those_A": 3.47, "Voronoi_volume_A3": 14.9, "from_the_nearest_W_site_A": 1.49, "Bader_charge_e": -0.28}, "host_atoms_well_off_their_sites": 2, "over_the_lowest_form_eV": {"r²SCAN": 0.0}}, {"form": "B", "W_atom_farthest_off_a_site": {"height_A": 1.39, "neighbours_A": {"W": [2.51, 2.53, 2.56, 2.56, 2.6, 2.7, 2.81, 2.95]}, "next_atom_beyond_those_A": 3.31, "Voronoi_volume_A3": 15.8, "from_the_nearest_W_site_A": 1.5, "Bader_charge_e": -0.2}, "host_atoms_well_off_their_sites": 4, "over_the_lowest_form_eV": {"r²SCAN": 1.18}}, {"form": "C", "W_atom_farthest_off_a_site": {"height_A": 1.44, "neighbours_A": {"W": [2.52, 2.53, 2.56, 2.58, 2.59, 2.66, 2.79, 2.97]}, "next_atom_beyond_those_A": 3.26, "Voronoi_volume_A3": 15.7, "from_the_nearest_W_site_A": 1.43, "Bader_charge_e": -0.23}, "host_atoms_well_off_their_sites": 5, "over_the_lowest_form_eV": {"r²SCAN": 1.19}}, {"form": "D", "W_atom_farthest_off_a_site": {"height_A": 0.58, "neighbours_A": {"W": [2.43, 2.54, 2.56, 2.58, 2.59, 2.61, 2.72]}, "next_atom_beyond_those_A": 3.12, "Voronoi_volume_A3": 15.3, "from_the_nearest_W_site_A": 1.49, "Bader_charge_e": -0.28}, "host_atoms_well_off_their_sites": 3, "over_the_lowest_form_eV": {"r²SCAN": 1.43}}, {"form": "E", "W_atom_farthest_off_a_site": {"height_A": 0.55, "neighbours_A": {"W": [2.42, 2.48]}, "next_atom_beyond_those_A": 2.74, "Voronoi_volume_A3": 17.9, "from_the_nearest_W_site_A": 1.52, "Bader_charge_e": 0.0}, "host_atoms_well_off_their_sites": 4, "over_the_lowest_form_eV": {"r²SCAN": 2.32}}], "formation_energy_eV": {"r²SCAN": 1.76, "PBEsol": 1.8, "RPBE": 1.65}, "main_hops": [{"hop": 1, "between_forms": ["A", "A"], "atoms_that_move_A": [["W", 2.16], ["W", 0.93]], "W_at_the_top": {"height_A": 0.2, "neighbours_A": {"W": [2.41, 2.44, 2.59, 2.61, 2.67, 2.73]}, "next_atom_beyond_those_A": 3.03, "Voronoi_volume_A3": 16.6, "Bader_charge_e": -0.1}, "top_over_its_two_ends_eV": {"r²SCAN": [1.12, 1.12]}, "top_over_the_lowest_form_eV": {"r²SCAN": 1.12}}, {"hop": 2, "between_forms": ["A", "D"], "atoms_that_move_A": [["W", 1.26], ["W", 1.16], ["W", 1.0]], "W_at_the_top": {"height_A": 0.02, "neighbours_A": {"W": [2.55, 2.63, 2.65, 2.71, 2.72, 2.9, 2.9, 2.93, 3.16, 3.18, 3.22]}, "next_atom_beyond_those_A": 3.51, "Voronoi_volume_A3": 17.1, "Bader_charge_e": 0.01}, "top_over_its_two_ends_eV": {"r²SCAN": [1.48, 0.06]}, "top_over_the_lowest_form_eV": {"r²SCAN": 1.48}}, {"hop": 3, "between_forms": ["A", "D"], "atoms_that_move_A": [["W", 1.54], ["W", 1.38]], "W_at_the_top": {"height_A": 0.69, "neighbours_A": {"W": [2.43, 2.49, 2.58, 2.74, 2.83, 2.9, 2.92]}, "next_atom_beyond_those_A": 3.15, "Voronoi_volume_A3": 16.9, "Bader_charge_e": -0.08}, "top_over_its_two_ends_eV": {"r²SCAN": [1.74, 0.31]}, "top_over_the_lowest_form_eV": {"r²SCAN": 1.74}}], "lowest_route_along_[001]": {"hops_in_a_repeat": 1, "repeat_A": {"[001]": 3.17, "[3-50]": 0.0}, "highest_hop": 1, "migration_barrier_eV": {"r²SCAN": 1.12, "PBEsol": 1.06, "RPBE": 1.03}}, "lowest_route_along_[3-50]": {"hops_in_a_repeat": 4, "repeat_A": {"[001]": 7.92, "[3-50]": 9.24}, "highest_hop": 3, "migration_barrier_eV": {"r²SCAN": 1.74, "PBEsol": 1.59, "RPBE": 1.53}}}], "result": {"in the perfect crystal": {"carried_in_r²SCAN_by": "the W vacancy", "activation_energy_eV": {"r²SCAN": 5.49, "PBEsol": 5.15, "RPBE": 4.87}}, "along [001]": {"carried_in_r²SCAN_by": "the W interstitial", "activation_energy_eV": {"r²SCAN": 2.88, "PBEsol": 2.85, "RPBE": 2.62}}, "along [3-50]": {"carried_in_r²SCAN_by": "the W vacancy", "activation_energy_eV": {"r²SCAN": 2.94, "PBEsol": 2.85, "RPBE": 2.62}}, "easiest_direction_less_the_perfect_crystal_eV": {"r²SCAN": -2.61, "PBEsol": -2.3, "RPBE": -2.25}, "agreement": "The methods agree on the sign. In r²SCAN, PBEsol and RPBE the activation energy is lower along the boundary. They span 0.36 eV, or 14% of the largest.", "log10_rates": {"about": "The common logarithm of (kT/h) exp(−E/kT), per second, with that activation energy as E. The prefactor is assumed, and entropies and correlation are left out, so it may be off by a few powers of ten.", "at_100_C": {"easiest direction": {"r²SCAN": -26.0, "PBEsol": -25.6, "RPBE": -22.5, "spread": 3.5}, "perfect crystal": {"r²SCAN": -61.3, "PBEsol": -56.7, "RPBE": -52.9, "spread": 8.4}}, "at_400_C": {"easiest direction": {"r²SCAN": -8.4, "PBEsol": -8.2, "RPBE": -6.5, "spread": 1.9}, "perfect crystal": {"r²SCAN": -28.0, "PBEsol": -25.4, "RPBE": -23.3, "spread": 4.7}}}}, "structures": {"of": "the W interstitial, at the boundary, relaxed in r²SCAN", "cell_A": [[9.507, 0.0, 0.0], [4.7535, 9.2391, 0.0], [0.0, 0.0, 26.6667]], "boundary_at_z_A": 13.33, "symbols": "W W W W W W W W W W W W W W W W W W W W W W W W W W W W W W W W W W W W W W W W W W W W W W W W W W W W W W W W W W W W W W W W W W W W W W W W W W W W W W W W W W W W W W W W W W W W W W W W W W W W W W W W W W W W W W W W W W W W W W W W W W W W W W W W W W W W W W W W W W W W W W W W W", "lowest_form_A": [[2.26, 0.27, 0.55], [0.64, 2.5, 0.75], [1.83, 4.76, 1.62], [0.3, 6.93, 1.96], [2.68, 2.31, 24.7], [1.04, 0.14, 25.05], [1.43, 7.12, 25.92], [-0.11, 4.89, 26.12], [5.43, 0.27, 0.55], [3.81, 2.5, 0.75], [5.0, 4.76, 1.62], [3.47, 6.93, 1.96], [5.85, 2.31, 24.7], [4.21, 0.14, 25.05], [4.6, 7.12, 25.92], [3.06, 4.89, 26.12], [8.6, 0.27, 0.55], [6.98, 2.5, 0.75], [8.17, 4.76, 1.62], [6.64, 6.93, 1.96], [9.02, 2.31, 24.7], [7.38, 0.14, 25.05], [7.77, 7.12, 25.92], [6.23, 4.89, 26.12], [-1.13, 9.09, 2.64], [2.01, 2.06, 3.08], [0.34, 4.2, 3.68], [1.92, 6.41, 4.2], [0.37, 8.57, 4.75], [0.36, 1.52, 5.27], [1.93, 3.68, 5.83], [0.34, 5.86, 6.34], [-1.24, 8.04, 6.89], [1.92, 0.99, 7.43], [0.32, 3.15, 7.99], [1.89, 5.33, 8.52], [0.35, 7.5, 9.02], [0.33, 0.46, 9.6], [1.86, 2.62, 10.2], [0.24, 4.79, 10.64], [-1.36, 6.98, 11.02], [0.42, 9.14, 11.65], [0.12, 2.15, 12.52], [1.66, 4.35, 12.79], [-0.61, 9.02, 13.93], [1.62, 6.73, 14.65], [-0.15, 4.44, 14.97], [1.35, 2.29, 15.33], [2.74, 0.08, 16.02], [-0.37, 7.14, 16.46], [1.3, 4.99, 17.09], [-0.31, 2.82, 17.59], [1.25, 0.66, 18.15], [1.23, 7.71, 18.72], [-0.34, 5.55, 19.22], [1.25, 3.37, 19.75], [2.81, 1.2, 20.32], [-0.37, 8.26, 20.84], [1.23, 6.1, 21.4], [-0.36, 3.93, 21.91], [1.2, 1.76, 22.47], [1.18, 8.8, 22.99], [-0.32, 6.66, 23.59], [1.28, 4.46, 24.03], [2.04, 9.09, 2.64], [5.18, 2.06, 3.08], [3.51, 4.2, 3.68], [5.09, 6.41, 4.19], [3.54, 8.58, 4.75], [3.53, 1.52, 5.27], [5.09, 3.68, 5.83], [3.5, 5.86, 6.35], [1.93, 8.04, 6.91], [5.09, 0.98, 7.43], [3.48, 3.15, 8.0], [5.05, 5.32, 8.52], [3.5, 7.49, 9.07], [3.5, 0.47, 9.57], [5.02, 2.6, 10.18], [3.41, 4.8, 10.68], [1.94, 6.97, 11.27], [3.61, 9.12, 11.7], [3.29, 2.12, 12.52], [4.85, 4.35, 12.79], [2.46, 9.14, 13.94], [4.23, 6.72, 14.08], [3.04, 4.38, 14.96], [4.54, 2.23, 15.31], [5.94, 0.1, 16.11], [2.91, 7.18, 16.67], [4.47, 4.98, 17.08], [2.86, 2.8, 17.58], [4.39, 0.65, 18.16], [4.44, 7.72, 18.73], [2.84, 5.54, 19.26], [4.42, 3.36, 19.75], [5.98, 1.21, 20.32], [2.81, 8.26, 20.85], [4.41, 6.1, 21.4], [2.81, 3.92, 21.92], [4.36, 1.77, 22.46], [4.35, 8.8, 22.99], [2.85, 6.66, 23.59], [4.45, 4.46, 24.03], [5.21, 9.09, 2.64], [8.35, 2.06, 3.08], [6.68, 4.2, 3.68], [8.26, 6.41, 4.19], [6.71, 8.58, 4.75], [6.7, 1.52, 5.27], [8.26, 3.68, 5.82], [6.67, 5.86, 6.34], [5.08, 8.04, 6.9], [8.26, 0.98, 7.44], [6.65, 3.15, 7.99], [8.23, 5.31, 8.48], [6.63, 7.5, 9.0], [6.68, 0.46, 9.59], [8.2, 2.6, 10.18], [6.57, 4.78, 10.65], [5.12, 6.97, 11.3], [6.76, 9.16, 11.66], [6.46, 2.1, 12.45], [7.97, 4.27, 12.79], [5.64, 9.08, 13.89], [6.86, 6.7, 13.71], [6.14, 4.4, 14.96], [7.7, 2.28, 15.34], [9.1, 0.12, 16.06], [5.96, 7.14, 16.45], [7.63, 5.0, 17.05], [6.03, 2.8, 17.59], [7.59, 0.66, 18.18], [7.58, 7.7, 18.67], [6.01, 5.54, 19.23], [7.59, 3.37, 19.74], [9.15, 1.21, 20.32], [5.99, 8.26, 20.84], [7.57, 6.1, 21.39], [5.98, 3.93, 21.91], [7.53, 1.77, 22.46], [7.52, 8.8, 22.99], [6.02, 6.66, 23.58], [7.62, 4.46, 24.03], [-0.11, 6.54, 13.05]], "top_of_the_easiest_route_A": [[2.26, 0.27, 0.55], [0.64, 2.5, 0.75], [1.83, 4.76, 1.62], [0.3, 6.93, 1.96], [2.68, 2.31, 24.7], [1.04, 0.14, 25.05], [1.43, 7.12, 25.92], [-0.11, 4.89, 26.12], [5.43, 0.27, 0.55], [3.81, 2.5, 0.75], [5.0, 4.76, 1.62], [3.47, 6.93, 1.96], [5.85, 2.31, 24.7], [4.21, 0.14, 25.05], [4.6, 7.12, 25.92], [3.06, 4.89, 26.12], [8.6, 0.27, 0.55], [6.98, 2.5, 0.75], [8.17, 4.76, 1.62], [6.64, 6.93, 1.96], [9.02, 2.31, 24.7], [7.38, 0.14, 25.05], [7.77, 7.12, 25.92], [6.23, 4.89, 26.12], [-1.14, 9.09, 2.64], [2.0, 2.05, 3.08], [0.33, 4.2, 3.68], [1.91, 6.4, 4.19], [0.35, 8.57, 4.75], [0.34, 1.51, 5.27], [1.91, 3.67, 5.82], [0.31, 5.85, 6.34], [-1.28, 8.03, 6.89], [1.89, 0.97, 7.44], [0.28, 3.13, 8.0], [1.85, 5.3, 8.49], [0.28, 7.49, 8.99], [0.29, 0.44, 9.61], [1.82, 2.59, 10.19], [0.18, 4.77, 10.64], [-1.35, 6.95, 11.12], [0.38, 9.13, 11.64], [0.07, 2.09, 12.49], [1.61, 4.26, 12.79], [-0.58, 9.14, 13.94], [2.5, 6.66, 13.54], [-0.13, 4.5, 14.96], [1.41, 2.31, 15.36], [2.8, 0.12, 16.07], [-0.33, 7.12, 16.36], [1.34, 5.02, 17.06], [-0.27, 2.84, 17.6], [1.28, 0.68, 18.18], [1.27, 7.71, 18.68], [-0.3, 5.56, 19.21], [1.27, 3.39, 19.75], [2.84, 1.22, 20.33], [-0.34, 8.27, 20.84], [1.25, 6.1, 21.4], [-0.34, 3.94, 21.91], [1.21, 1.77, 22.47], [1.19, 8.81, 22.99], [-0.31, 6.67, 23.59], [1.29, 4.47, 24.03], [2.03, 9.09, 2.64], [5.17, 2.05, 3.08], [3.5, 4.2, 3.68], [5.08, 6.4, 4.19], [3.52, 8.57, 4.75], [3.51, 1.51, 5.28], [5.07, 3.68, 5.83], [3.48, 5.85, 6.34], [1.9, 8.03, 6.9], [5.06, 0.98, 7.44], [3.45, 3.14, 8.0], [5.02, 5.31, 8.53], [3.48, 7.48, 9.03], [3.46, 0.45, 9.58], [4.98, 2.61, 10.21], [3.36, 4.79, 10.68], [1.83, 6.94, 11.05], [3.54, 9.09, 11.69], [3.27, 2.1, 12.49], [4.79, 4.41, 12.81], [2.6, 9.22, 14.03], [4.71, 6.76, 14.5], [3.08, 4.41, 14.96], [4.59, 2.28, 15.33], [5.96, 0.1, 16.11], [2.86, 7.18, 16.5], [4.51, 5.01, 17.08], [2.9, 2.83, 17.6], [4.44, 0.67, 18.16], [4.44, 7.72, 18.71], [2.86, 5.56, 19.23], [4.44, 3.38, 19.76], [6.0, 1.22, 20.32], [2.82, 8.27, 20.84], [4.42, 6.11, 21.4], [2.83, 3.93, 21.92], [4.38, 1.77, 22.47], [4.36, 8.81, 22.99], [2.86, 6.67, 23.58], [4.46, 4.47, 24.03], [5.2, 9.09, 2.64], [8.34, 2.05, 3.08], [6.67, 4.2, 3.68], [8.24, 6.4, 4.19], [6.69, 8.57, 4.75], [6.68, 1.51, 5.27], [8.24, 3.67, 5.82], [6.65, 5.85, 6.34], [5.07, 8.03, 6.91], [8.23, 0.97, 7.44], [6.62, 3.14, 8.0], [8.19, 5.3, 8.49], [6.61, 7.48, 9.04], [6.64, 0.44, 9.58], [8.15, 2.58, 10.19], [6.53, 4.78, 10.68], [5.05, 6.93, 11.36], [6.73, 9.12, 11.68], [6.42, 2.09, 12.46], [7.97, 4.29, 12.79], [5.72, 9.19, 13.95], [7.17, 6.77, 13.9], [6.21, 4.41, 14.96], [7.75, 2.28, 15.35], [9.17, 0.14, 16.12], [6.08, 7.19, 16.6], [7.67, 5.01, 17.06], [6.06, 2.82, 17.6], [7.6, 0.67, 18.18], [7.63, 7.72, 18.7], [6.04, 5.55, 19.25], [7.61, 3.38, 19.75], [9.17, 1.22, 20.32], [6.0, 8.27, 20.85], [7.59, 6.11, 21.4], [6.0, 3.93, 21.92], [7.55, 1.77, 22.46], [7.53, 8.81, 22.99], [6.03, 6.67, 23.59], [7.63, 4.47, 24.03], [0.08, 6.62, 13.22]]}, "run_times": ["search for forms and paths on the learned potential PET-MAD, 3 runs (129 to 145 atoms): 28 to 2,662 s each on 16 vCPUs (AMD EPYC, Intel Xeon).", "r²SCAN relaxations of forms, paths and saddles in the DFT code, 21 runs (127 to 145 atoms): 114 to 9,178 s each on 8 vCPUs (AMD EPYC, Intel Xeon).", "search for forms and paths on the learned potential PET-MAD, 19 runs (127 to 145 atoms): 2 to 5,157 s each on 8 vCPUs (AMD EPYC, AMD EPYC 9755, Intel Xeon).", "r²SCAN single point, with a search for lower electronic states, in the DFT code, 18 runs (129 to 145 atoms): 32 to 58 s each on one H100.", "PBEsol stresses of the perfect crystal, for its lattice, in the DFT code (1 atoms): 4 s on 16 vCPUs (AMD EPYC).", "PBEsol single point, with a search for lower electronic states, in the DFT code, 7 runs (129 to 145 atoms): 17 to 35 s each on one H100.", "RPBE stresses of the perfect crystal, for its lattice, in the DFT code (1 atoms): 5 s on 16 vCPUs (AMD EPYC).", "RPBE single point, with a search for lower electronic states, in the DFT code, 8 runs (127 to 145 atoms): 14 to 23 s each on one H100.", "r²SCAN single point, with a search for lower electronic states, in the DFT code, 2 runs (128 to 144 atoms): 241 to 3,100 s each on 16 vCPUs (AMD EPYC, Intel Xeon).", "PBEsol single point, with a search for lower electronic states, in the DFT code, 2 runs (128 to 144 atoms): 88 to 591 s each on 16 vCPUs (AMD EPYC, Intel Xeon).", "RPBE single point, with a search for lower electronic states, in the DFT code, 2 runs (128 to 144 atoms): 81 to 517 s each on 16 vCPUs (AMD EPYC, Intel Xeon).", "r²SCAN single point, with a search for lower electronic states, in the DFT code, 4 runs (127 to 129 atoms): 28 to 35 s each on one H200.", "PBEsol single point, with a search for lower electronic states, in the DFT code, 3 runs (127 to 129 atoms): 13 to 17 s each on one H200.", "r²SCAN relaxations of forms, paths and saddles in the DFT code, 8 runs (129 atoms): 10 to 138 s each on one H100.", "force constants on the learned potential PET-MAD, from which DFT's optimiser starts, 3 runs (129 atoms): 36 to 66 s each on 8 vCPUs (AMD EPYC 9755).", "RPBE single point, with a search for lower electronic states, in the DFT code, 2 runs (129 atoms): 13 to 16 s each on one H200."]}